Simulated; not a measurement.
{"series": "Local modes of O on a site of N paired with another defect, in wurtzite GaN", "what_changes": "the partner, with the pair's charge", "about": "These values are gathered from the members' own records, and the series may have further members that aren't given here. A pair of members is compared in the methods that have both. The methods disagree on it if two put it in opposite orders, each by more than any stated margin, and it's otherwise too close to tell if one is within that margin. Signs are counted likewise. A percentage is null where the mean size is within the margin. Agreement between methods doesn't show that they're right.", "quantities": [{"quantity": "the harmonic wavenumber of the highest local vibrational mode of the defect's light atoms and their neighbours, in cm⁻¹", "methods_and_checks": ["Plane-wave PAW DFT in VASP, by finite displacements, in cells of 64 to 224 sites. Each method relaxes the defect itself, on one fixed lattice. A mode counts as local only outside the host's phonon bands, so a defect with none may still vibrate faster than one whose mode lies in a gap between them. Another method's value is for the mode that is highest in r²SCAN, though it may not be that method's own highest. It's r²SCAN's value times their ratio, which may be from a smaller cell or fewer k-points. A small v is a vacancy. For modes of heavier atoms, r²SCAN passed a check against 45 measured lines in semiconductors, with none in an oxide. It found no mode for one. Its harmonic values of the rest were 2.0% off on average and 9% at worst, and its changes between defects in one host were 8% off, with the right sign in 269 of the 270 that were over 3%. HSE06 was about 2% off, and PBEsol and RPBE 3 to 4% too low."], "members": [{"member": "O_N–v_Ga(-2)", "note": "In r²SCAN it lies in the gap between the host's phonon bands, from 342 to 538 cm⁻¹. The light atom with the largest share is O (39%), which is nearest to Ga at 1.90 Å and Ga at 1.90 Å.", "r²SCAN": 357.0, "HSE06": 358.0, "PBEsol": 345.0, "RPBE": 351.0}, {"member": "Ge_Ga–O_N(0)", "note": "In r²SCAN it lies in the gap between the host's phonon bands, from 342 to 538 cm⁻¹. The light atom with the largest share is O (20%), which is nearest to Ga at 1.88 Å and Ga at 1.89 Å.", "r²SCAN": 355.0, "HSE06": 355.0, "PBEsol": 340.0, "RPBE": 345.0}, {"member": "O_N–Sn_Ga(0)", "note": "In r²SCAN it lies in the gap between the host's phonon bands, from 342 to 538 cm⁻¹. The light atom with the largest share is O (24%), which is nearest to Ga at 1.89 Å and Ga at 1.91 Å.", "r²SCAN": 357.0, "HSE06": 357.0, "PBEsol": 342.0, "RPBE": 348.0}], "agreement": {"margin": 10.0, "all methods": {"on_each_member's_sign": {"agree": 3, "disagree": 0}, "on_each_pair's_order": {"agree": 0, "disagree": 0, "too_close_to_tell": 3}}, "HSE06 against r²SCAN": {"on_each_member's_sign": {"agree": 3, "disagree": 0}, "on_each_pair's_order": {"agree": 0, "disagree": 0, "too_close_to_tell": 3}, "mean_difference": 0.333, "mean_absolute_difference_as_percent_of_the_mean_size": 0.1, "mean_absolute_difference_in_changes_between_members_as_percent_of_their_mean_size": null}, "PBEsol against r²SCAN": {"on_each_member's_sign": {"agree": 3, "disagree": 0}, "on_each_pair's_order": {"agree": 0, "disagree": 0, "too_close_to_tell": 3}, "mean_difference": -14.0, "mean_absolute_difference_as_percent_of_the_mean_size": 3.9, "mean_absolute_difference_in_changes_between_members_as_percent_of_their_mean_size": null}, "RPBE against r²SCAN": {"on_each_member's_sign": {"agree": 3, "disagree": 0}, "on_each_pair's_order": {"agree": 0, "disagree": 0, "too_close_to_tell": 3}, "mean_difference": -8.33, "mean_absolute_difference_as_percent_of_the_mean_size": 2.3, "mean_absolute_difference_in_changes_between_members_as_percent_of_their_mean_size": null}}}]}